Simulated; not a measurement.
{"material": "Fm-3m Al(111) on R-3m MgAl₂Se₄(0001)", "family": "metals on semiconductors and insulators", "design": {"substrate": "MgAl2Se4", "film": "Al", "fit": 1}, "method": "One abrupt interface between two stoichiometric slabs in vacuum, at 0 K, with the film strained to the substrate. Indices are on the axes of each space group's standard setting. Each crystal was relaxed beforehand in r²SCAN+rVV10 in VASP. The learned potential PET-MAD ranked its faces and endings, and with D3 chose the arrangement, and but for magnetic metals and some other magnets set the film's thinning and inner displacements and each slab's far face, which DFT holds as they are. r²SCAN+rVV10 in our DFT code (PAW, 480 eV, dipole correction) relaxed up to 6 Å on each side of the interface, and the same atoms of each slab alone, for up to three pairs of endings. The values are those of the pair with the highest work of separation less the cost of its two cuts, which is the potential's less what the bare slabs gain in DFT. Band edges are those of the unstrained bulk crystals in HSE06, plus any spin–orbit shift from r²SCAN in VASP, lined up by the atoms' potentials in each slab's middle, and followed to the interface along any field there.", "check_against_measurements": {"summary": "The barriers were compared with published measurements on 249 pairs, whatever face was measured and with a pair's two barriers related by its measured gap, and were 0.45 eV off for electrons and 0.53 for holes (root mean square), with the largest misses on wide gaps. Their differences between two substrates under one metal beat predicting none, though for electrons only narrowly without the gaps of over 5 eV, but those between two metals on one substrate didn't: they were 0.44 eV off against 0.38, though 70% of those measured at 0.2 eV or more had the right sign. The works were compared with those of 62 pairs, mostly from liquid drops on ceramics or glass and then raised by 28% (the median by which the solid metals' calculated surface energies exceed their liquids' measured surface tensions), and were 0.76 J/m² too high on average, most of all on nitrides, SiC and diamond, and their differences were worse than predicting none (1.04 against 0.54 J/m²). The dipole is unchecked. Where two metals' barriers were calculated to differ by 0.65 eV or more, the measured difference was typically a third of that, so a ranking of metals is the calculation's, and may not hold in real contacts. The 25 electron barriers that were calculated at 0.6 eV or less, with 1.5 eV or more for holes, were 0.5 eV too low on average. About a fifth of the library was added after this comparison: most of its magnets, ordered alloys and semimetals, every crystal of over 24 atoms, and those with Pr, Nd or a noble gas. Eleven electron barriers with those metals, seven of them Cr's, were then 0.77 eV off, or 0.43 without Cr on BN, which was 2.2 eV too low. Three more were stopped unfinished.", "properties": {"electron barrier": {"bar": "missed, with an error in a change of substrate of 0.63 eV, against a bar of 0.40 and 1.31 for predicting no change", "least_change_taken_as_resolved": "0.65 eV"}, "hole barrier": {"bar": "missed, with an error in a change of substrate of 0.80 eV, against a bar of 0.40 and 1.71 for predicting no change", "least_change_taken_as_resolved": "0.8 eV"}}, "failed": {"a barrier's change between two metals on one substrate": "an error of 0.44 eV, against a bar of 0.40 and 0.38 for predicting no change", "work of separation": "an error in a change of 1.04 J/m², against a bar of 0.45 and 0.54 for predicting no change"}}, "known_limit": "Against measurements of liquid metals on crystals with a gap, this method's works of separation did worse than predicting no change. They are those of ideal, clean faces, and can be many times the measured ones, above all on diamond, SiC and nitrides. Our DFT code often warns that a k-mesh, which is shifted off Γ, lacks the crystal's symmetry. For 107 bulk crystals with that warning, the HSE06 gaps were within 0.1 eV of VASP's. Its effect on the slabs is untested.", "warnings": ["Nothing tests how far the two crystals would react in time, or whether this interface could be grown. Other faces, endings or oxygen contents can give very different values."], "substrate": {"formula": "MgAl2Se4", "space_group": "R-3m", "lattice_lengths_A": [3.874, 3.874, 38.571], "face": "(0001)", "cells_in_the_ending": 1, "outer_planes_before_relaxing": "Se, Al at 1.1 Å", "on_the_relaxed_bare_face": "each element's outermost atom lies at a depth of 0.0 Å for Se, 1.1 Å for Al and 4.8 Å for Mg", "hse06_gap_eV": 1.96, "r2scan_rvv10_gap_without_spin_orbit_coupling_eV": 1.75, "spin_orbit_coupling_included": true, "bare_ionisation_energy_eV": 5.38, "bare_electron_affinity_eV": 3.42}, "film": {"formula": "Al", "space_group": "Fm-3m", "lattice_lengths_A": [3.978, 3.978, 3.978], "face": "(111)", "cells_in_the_ending": 1, "outer_planes_before_relaxing": "Al, Al at 2.3 Å", "note": "The lattice lengths are the unstrained crystal's, and the bare levels the strained film's.", "bare_work_function_eV": 4.15}, "fit": "13 cells of Al(111) on 7 of MgAl₂Se₄(0001), with [4-1-3] along [41-50], in 91.0 Å² and 176 atoms; the film is strained by +1.1% and +1.1% in the plane and −0.7% along its normal", "values": {"electron_barrier_eV": 0.55, "hole_barrier_eV": 1.41, "work_of_separation_J_per_m2": 0.27, "shortest_distance_across_A": 3.55, "interface_dipole_eV": 0.18}, "standard_errors": {}, "definitions": {"electron_barrier_eV": "The substrate's conduction edge less the Fermi level.", "hole_barrier_eV": "The Fermi level less the substrate's valence edge.", "work_of_separation_J_per_m2": "The energy to part the interface into two relaxed slabs, with the film still strained.", "shortest_distance_across_A": "The shortest distance between an atom of the substrate and one of the film.", "interface_dipole_eV": "How far joining raises the film's levels against the substrate's, from where a common vacuum level puts them."}, "search": ["the learned potential PET-MAD, with D3's dispersion, relaxed 32 placings, and has a work of separation of 0.25 J/m² for this one", "MgAl₂Se₄ ends, before relaxing and in one cell of its face, in Se, Al at 1.1 Å"], "other_endings": [], "bonding": "shortest distance across 3.55 Å (Al–Se, the film's atom first); contacts within 1.17 times their covalent radii and 0.7 Å of both atoms' shortest: none", "structure": {"cell_A": [[-1.937, 10.065, 0.0], [-7.748, -6.71, 0.0], [0.0, 0.0, 50.4]], "symbols": "Se Al Se Mg Se Al Se Se Al Se Mg Se Al Se Se Al Se Mg Se Al Se Se Al Se Mg Se Al Se Se Al Se Mg Se Al Se Se Al Se Mg Se Al Se Se Al Se Mg Se Al Se Se Al Se Mg Se Al Se Se Al Se Mg Se Al Se Se Al Se Mg Se Al Se Se Al Se Mg Se Al Se Se Al Se Mg Se Al Se Se Al Se Mg Se Al Se Se Al Se Mg Se Al Se Al Al Al Al Al Al Al Al Al Al Al Al Al Al Al Al Al Al Al Al Al Al Al Al Al Al Al Al Al Al Al Al Al Al Al Al Al Al Al Al Al Al Al Al Al Al Al Al Al Al Al Al Al Al Al Al Al Al Al Al Al Al Al Al Al Al Al Al Al Al Al Al Al Al Al Al Al Al", "substrate_atoms": 98, "positions_from_the_learned_potential_A": [[-3.87, -2.25, 6.58], [-5.81, -1.13, 7.64], [-5.81, -1.12, 9.93], [-3.87, -2.24, 11.36], [-3.87, -0.0, 12.79], [-5.81, -3.36, 15.08], [-3.87, -2.24, 16.13], [-3.87, -0.0, 19.45], [-3.87, -2.24, 20.5], [-3.87, -2.24, 22.79], [-5.81, -3.36, 24.22], [-5.81, -1.12, 25.66], [-5.82, -1.12, 27.94], [-5.81, -3.35, 29.0], [-5.81, 1.1, 6.58], [-7.75, 2.22, 7.64], [-7.75, 2.24, 9.93], [-5.81, 1.12, 11.36], [-5.81, 3.36, 12.79], [-7.75, 0.0, 15.08], [-5.81, 1.12, 16.13], [-5.81, 3.36, 19.45], [-5.81, 1.12, 20.5], [-5.81, 1.12, 22.79], [-7.75, -0.0, 24.22], [-7.75, 2.24, 25.66], [-7.75, 2.24, 27.95], [-7.74, 0.01, 29.01], [-1.93, 1.1, 6.58], [-3.87, 2.22, 7.64], [-3.87, 2.24, 9.93], [-1.94, 1.12, 11.36], [-1.94, 3.36, 12.79], [-3.87, 0.0, 15.08], [-1.94, 1.12, 16.13], [-1.94, 3.36, 19.45], [-1.94, 1.12, 20.5], [-1.94, 1.12, 22.79], [-3.87, -0.0, 24.22], [-3.87, 2.23, 25.66], [-3.87, 2.24, 27.94], [-3.88, 0.0, 29.01], [-3.87, 4.46, 6.58], [-5.81, 5.58, 7.64], [-5.81, 5.59, 9.93], [-3.87, 4.47, 11.36], [-3.87, 6.71, 12.79], [-5.81, 3.36, 15.08], [-3.87, 4.47, 16.13], [-3.87, 6.71, 19.45], [-3.87, 4.47, 20.5], [-3.87, 4.47, 22.79], [-5.81, 3.36, 24.22], [-5.81, 5.59, 25.67], [-5.81, 5.6, 27.95], [-5.8, 3.35, 29.02], [-7.74, 4.46, 6.58], [-7.75, -4.49, 7.64], [-7.75, -4.47, 9.93], [-7.75, 4.47, 11.36], [-5.81, -3.36, 12.79], [-0.0, 0.0, 15.08], [-7.75, 4.47, 16.13], [-5.81, -3.36, 19.45], [-7.75, 4.47, 20.5], [-7.75, 4.47, 22.79], [0.0, 0.0, 24.22], [-7.75, -4.48, 25.66], [-7.75, -4.47, 27.94], [-9.68, 3.36, 29.01], [-7.74, -2.25, 6.58], [-1.93, 5.58, 7.64], [-1.94, 5.59, 9.93], [-7.75, -2.24, 11.36], [-7.75, -0.0, 12.79], [-1.94, 3.36, 15.08], [-7.75, -2.24, 16.13], [-7.75, -0.0, 19.45], [-7.75, -2.24, 20.5], [-7.75, -2.24, 22.79], [-1.94, 3.36, 24.22], [-1.94, 5.59, 25.67], [-1.94, 5.59, 27.95], [-1.94, 3.35, 29.01], [-1.93, 7.81, 6.58], [-1.93, -1.13, 7.64], [-1.94, -1.12, 9.93], [-1.94, 7.83, 11.36], [-0.0, -0.0, 12.79], [-3.87, 6.71, 15.08], [-1.94, 7.83, 16.13], [-0.0, -0.0, 19.45], [-1.94, 7.83, 20.5], [-1.94, 7.83, 22.79], [-3.87, 6.71, 24.22], [-1.94, -1.12, 25.67], [-1.93, -1.12, 27.95], [-3.88, 6.71, 29.01], [-6.34, -5.27, 43.82], [-6.19, -3.63, 41.51], [-7.69, -4.31, 39.24], [-6.35, -5.26, 36.95], [-6.2, -3.63, 34.69], [-7.69, -4.32, 32.43], [-7.09, 2.22, 43.82], [-6.94, 3.86, 41.51], [-8.43, 3.17, 39.24], [-7.09, 2.22, 36.95], [-6.94, 3.85, 34.68], [-8.43, 3.17, 32.4], [-5.45, 4.54, 43.82], [-5.3, 6.18, 41.51], [-6.79, 5.49, 39.24], [-5.45, 4.55, 36.95], [-5.31, 6.17, 34.7], [-6.79, 5.48, 32.42], [-5.9, -0.36, 43.82], [-5.75, 1.28, 41.51], [-7.24, 0.59, 39.24], [-5.9, -0.36, 36.95], [-5.75, 1.28, 34.66], [-7.25, 0.59, 32.34], [-4.26, 1.96, 43.82], [-4.11, 3.6, 41.51], [-5.6, 2.91, 39.24], [-4.26, 1.97, 36.95], [-4.12, 3.59, 34.68], [-5.6, 2.91, 32.31], [-2.62, 4.28, 43.82], [-2.47, 5.92, 41.51], [-3.96, 5.23, 39.24], [-2.62, 4.29, 36.95], [-2.47, 5.92, 34.71], [-3.96, 5.22, 32.42], [-4.7, -2.94, 43.82], [-4.56, -1.3, 41.51], [-6.05, -1.99, 39.24], [-4.71, -2.94, 36.95], [-4.56, -1.29, 34.69], [-6.06, -1.99, 32.41], [-3.06, -0.62, 43.82], [-2.92, 1.02, 41.51], [-4.41, 0.33, 39.24], [-3.07, -0.62, 36.95], [-2.93, 1.02, 34.68], [-4.42, 0.32, 32.33], [-1.42, 1.7, 43.82], [-1.28, 3.34, 41.51], [-2.77, 2.65, 39.24], [-1.43, 1.71, 36.95], [-1.29, 3.34, 34.69], [-2.78, 2.64, 32.38], [-7.53, -2.69, 43.82], [-7.39, -1.05, 41.51], [-1.13, 4.98, 39.24], [-7.54, -2.68, 36.95], [-7.38, -1.04, 34.69], [-1.14, 4.97, 32.44], [-3.81, 6.86, 43.82], [-3.66, 8.5, 41.51], [-3.22, -2.25, 39.24], [-3.81, 6.87, 36.95], [-3.67, 8.51, 34.71], [-3.23, -2.26, 32.44], [-2.17, 9.19, 43.82], [-7.83, -5.95, 41.51], [-1.58, 0.07, 39.24], [-2.17, 9.19, 36.95], [-7.84, -5.95, 34.7], [-1.59, 0.06, 32.43], [-8.73, -0.11, 43.82], [-8.58, 1.53, 41.51], [-2.32, 7.56, 39.24], [-8.73, -0.1, 36.95], [-8.57, 1.53, 34.69], [-2.33, 7.56, 32.44]], "relaxed_positions_A": [[-3.87, -2.25, 6.58], [-5.81, -1.13, 7.64], [-5.81, -1.12, 9.93], [-3.87, -2.24, 11.36], [-3.87, 0.0, 12.79], [-5.81, -3.36, 15.08], [-3.87, -2.24, 16.13], [-3.87, 0.0, 19.45], [-3.87, -2.24, 20.5], [-3.87, -2.24, 22.79], [-5.81, -3.36, 24.22], [-5.81, -1.12, 25.64], [-5.81, -1.12, 27.93], [-5.81, -3.35, 28.98], [-5.81, 1.1, 6.58], [-7.75, 2.22, 7.64], [-7.75, 2.24, 9.93], [-5.81, 1.12, 11.36], [-5.81, 3.36, 12.79], [-7.75, 0.0, 15.08], [-5.81, 1.12, 16.13], [-5.81, 3.36, 19.45], [-5.81, 1.12, 20.5], [-5.81, 1.12, 22.79], [-7.75, 0.0, 24.22], [-7.75, 2.24, 25.64], [-7.75, 2.24, 27.93], [-7.75, 0.0, 28.98], [-1.93, 1.1, 6.58], [-3.87, 2.22, 7.64], [-3.87, 2.24, 9.93], [-1.94, 1.12, 11.36], [-1.94, 3.36, 12.79], [-3.87, 0.0, 15.08], [-1.94, 1.12, 16.13], [-1.94, 3.36, 19.45], [-1.94, 1.12, 20.5], [-1.94, 1.12, 22.79], [-3.87, 0.0, 24.22], [-3.88, 2.24, 25.64], [-3.87, 2.24, 27.93], [-3.88, 0.0, 28.98], [-3.87, 4.46, 6.58], [-5.81, 5.58, 7.64], [-5.81, 5.59, 9.93], [-3.87, 4.47, 11.36], [-3.87, 6.71, 12.79], [-5.81, 3.36, 15.08], [-3.87, 4.47, 16.13], [-3.87, 6.71, 19.45], [-3.87, 4.47, 20.5], [-3.87, 4.47, 22.79], [-5.81, 3.36, 24.22], [-5.81, 5.59, 25.64], [-5.81, 5.59, 27.93], [-5.81, 3.35, 28.98], [-7.74, 4.46, 6.58], [-7.75, -4.49, 7.64], [-7.75, -4.47, 9.93], [-7.75, 4.47, 11.36], [-5.81, -3.36, 12.79], [0.0, 0.0, 15.08], [-7.75, 4.47, 16.13], [-5.81, -3.36, 19.45], [-7.75, 4.47, 20.5], [-7.75, 4.47, 22.79], [0.0, 0.0, 24.22], [-7.75, -4.47, 25.64], [-7.75, -4.47, 27.92], [-9.68, 3.36, 28.98], [-7.74, -2.25, 6.58], [-1.93, 5.58, 7.64], [-1.94, 5.59, 9.93], [-7.75, -2.24, 11.36], [-7.75, 0.0, 12.79], [-1.94, 3.36, 15.08], [-7.75, -2.24, 16.13], [-7.75, 0.0, 19.45], [-7.75, -2.24, 20.5], [-7.75, -2.24, 22.79], [-1.94, 3.36, 24.22], [-1.94, 5.59, 25.64], [-1.94, 5.59, 27.92], [-1.94, 3.35, 28.98], [-1.93, 7.81, 6.58], [-1.93, -1.13, 7.64], [-1.94, -1.12, 9.93], [-1.94, 7.83, 11.36], [0.0, 0.0, 12.79], [-3.87, 6.71, 15.08], [-1.94, 7.83, 16.13], [0.0, 0.0, 19.45], [-1.94, 7.83, 20.5], [-1.94, 7.83, 22.79], [-3.87, 6.71, 24.22], [-1.94, -1.12, 25.64], [-1.94, -1.12, 27.93], [-3.87, 6.71, 28.98], [-6.34, -5.28, 43.97], [-6.19, -3.64, 41.67], [-7.69, -4.33, 39.39], [-6.35, -5.27, 37.11], [-6.21, -3.63, 34.84], [-7.69, -4.32, 32.52], [-7.09, 2.21, 43.97], [-6.94, 3.85, 41.67], [-8.43, 3.16, 39.39], [-7.09, 2.21, 37.11], [-6.95, 3.85, 34.84], [-8.42, 3.17, 32.51], [-5.45, 4.53, 43.97], [-5.3, 6.17, 41.67], [-6.79, 5.48, 39.39], [-5.45, 4.54, 37.11], [-5.31, 6.18, 34.84], [-6.79, 5.49, 32.52], [-5.9, -0.37, 43.97], [-5.75, 1.27, 41.67], [-7.24, 0.58, 39.39], [-5.9, -0.37, 37.11], [-5.76, 1.27, 34.83], [-7.23, 0.59, 32.5], [-4.26, 1.95, 43.97], [-4.11, 3.59, 41.67], [-5.6, 2.9, 39.39], [-4.26, 1.95, 37.11], [-4.12, 3.6, 34.84], [-5.6, 2.91, 32.5], [-2.62, 4.27, 43.97], [-2.47, 5.91, 41.67], [-3.96, 5.22, 39.39], [-2.62, 4.28, 37.11], [-2.48, 5.92, 34.84], [-3.96, 5.23, 32.53], [-4.7, -2.96, 43.97], [-4.56, -1.32, 41.67], [-6.05, -2.0, 39.39], [-4.71, -2.95, 37.11], [-4.57, -1.31, 34.84], [-6.05, -1.99, 32.52], [-3.06, -0.63, 43.97], [-2.92, 1.01, 41.67], [-4.41, 0.32, 39.39], [-3.07, -0.63, 37.11], [-2.93, 1.02, 34.84], [-4.41, 0.33, 32.5], [-1.42, 1.69, 43.97], [-1.28, 3.33, 41.67], [-2.77, 2.64, 39.39], [-1.43, 1.7, 37.11], [-1.29, 3.34, 34.84], [-2.77, 2.65, 32.51], [-7.53, -2.7, 43.97], [-7.39, -1.06, 41.67], [-1.13, 4.97, 39.39], [-7.54, -2.69, 37.11], [-7.39, -1.05, 34.84], [-1.13, 4.98, 32.52], [-3.81, 6.85, 43.97], [-3.66, 8.49, 41.67], [-3.22, -2.26, 39.39], [-3.81, 6.86, 37.11], [-3.67, 8.5, 34.84], [-3.22, -2.26, 32.52], [-2.17, 9.17, 43.97], [-7.83, -5.96, 41.67], [-1.58, 0.06, 39.39], [-2.17, 9.18, 37.11], [-7.84, -5.95, 34.84], [-1.58, 0.06, 32.52], [-8.73, -0.12, 43.97], [-8.58, 1.52, 41.67], [-2.32, 7.55, 39.39], [-8.73, -0.11, 37.11], [-8.58, 1.53, 34.84], [-2.32, 7.56, 32.52]], "largest_force_eV_per_A": 0.026}, "run_times": ["structure search with the learned potential PET-MAD and D3 (176 atoms): 246 s on 16 vCPUs (AMD EPYC).", "r²SCAN+rVV10 potentials and edges of a bulk crystal in our DFT code (7 atoms): 10 s on 16 vCPUs (AMD EPYC).", "HSE06 band edges of a bulk crystal in our DFT code (7 atoms): 10 s on 16 vCPUs (AMD EPYC).", "r²SCAN+rVV10 relaxation of a slab in our DFT code, 3 runs (78 to 176 atoms): 47 to 458 s each on 16 vCPUs (Intel Xeon).", "r²SCAN+rVV10 single point of a slab in our DFT code, 3 runs (78 to 176 atoms): 58 to 356 s each on 16 vCPUs (Intel Xeon)."]}